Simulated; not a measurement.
{"series": "Zn clusters on bare C54-TiSi₂(001)", "what_changes": "the number of atoms", "about": "These values are gathered from the members' own records, and the series may have further members that aren't given here. A pair of members is compared in the methods that have both. The methods disagree on it if two put it in opposite orders, each by more than any stated margin, and it's otherwise too close to tell if one is within that margin. Signs are counted likewise. A percentage is null where the mean size is within the margin. Agreement between methods doesn't show that they're right.", "quantities": [{"quantity": "energy per atom over the bulk metal, in eV", "methods_and_checks": ["Slab DFT in our DFT code, on the lowest flat and heaped clusters that a search with learned potentials and DFT found. Each semilocal method relaxed those, and any hybrid's or VASP's values are single points. A positive binding is a gain. One that breaks or much stretches a bond of the slab counts as reacted, and is used only where no other was found, or where most clusters react. A cluster is heaped if an atom sits on top of others, or stands over 1.2 Å above one and clearly further from the slab, so an upright one counts. Any other is called flat, and can be tilted, puckered or even three-dimensional. Either may be a saddle. This method missed our own marks against measurements. In r²SCAN+rVV10, dimers' binding on metals had a median error of 47% (0.09 eV; always guessing the measured median gives 34%), too strong in 6 of 14, with the right sign in 10 of 11 changes over 0.1 eV. Lone atoms' binding, nearly all on metals, had a median error of 26% (0.53 eV; always guessing the measured median gives 15%), too strong in 21 of 26, with the right sign in 48 of 62 changes over 0.1 eV. Whether the flat cluster of six is the lower gave the observed wetting in 50 of 59 pairs, and wrongly said 'wets' in 9 and 'does not wet' in 0, while guessing that metals alone are wetted gets 50. No nitride, silica or passivated face was among these. The search can miss a form's lowest cluster, and the slab, its mesh or a sheet's cell can be too small. A search of twice the effort from another seed, on 25 random pairs whose surface mostly stays intact, ended over 0.1 eV lower for 8 of 129 structures and as much higher for 1 (by at most 1.2 eV, or 11% of that one's binding against free atoms). It found 6 forms that the first hadn't, and missed 3. With a denser mesh (and a metal one layer thicker) or a wider sheet, the binding per atom of 12 clusters of four against free atoms moved by at most 0.09 eV (2%). Heaped less flat moved by at most 0.11 eV (10% of its mean size), but for one case whose new search missed the lowest heap, by 2.0 eV."], "members": [{"member": "2 atoms", "note": "In RPBE its lone adatom is another, from a wider search. The surface reacts, and a lower structure may well have been missed.", "r²SCAN+rVV10": 0.1, "RPBE": 0.33, "PBEsol": 0.26}, {"member": "3 atoms", "note": "In RPBE its lone adatom is another, from a wider search. The surface reacts, and a lower structure may well have been missed.", "r²SCAN+rVV10": 0.01, "RPBE": 0.16, "PBEsol": 0.2}], "agreement": {"margin": 0.04, "all methods": {"on_each_member's_sign": {"agree": 1, "disagree": 0, "too_close_to_tell": 1}, "on_each_pair's_order": {"agree": 1, "disagree": 0}}, "RPBE against r²SCAN+rVV10": {"on_each_member's_sign": {"agree": 1, "disagree": 0, "too_close_to_tell": 1}, "on_each_pair's_order": {"agree": 1, "disagree": 0}, "mean_difference": 0.19, "mean_absolute_difference_as_percent_of_the_mean_size": 345.5, "mean_absolute_difference_in_changes_between_members_as_percent_of_their_mean_size": 88.9}, "PBEsol against r²SCAN+rVV10": {"on_each_member's_sign": {"agree": 1, "disagree": 0, "too_close_to_tell": 1}, "on_each_pair's_order": {"agree": 1, "disagree": 0}, "mean_difference": 0.175, "mean_absolute_difference_as_percent_of_the_mean_size": 318.2, "mean_absolute_difference_in_changes_between_members_as_percent_of_their_mean_size": 33.3}}}]}